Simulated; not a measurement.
{"property": "ideal tensile strength", "host": "MgF2", "host_structure": "rutile-type", "load": "tension along [0 0 1]", "series": ["Ideal strengths of rutile-type MgF2", "The ideal strength of rutile-type crystals in tension along [0 0 1]"], "definition": "The crystal is stretched along [0 0 1], which is z, with its atoms and the other five stresses relaxed. The x axis is along [1 0 0]. The ideal strength is the first peak of the true stress against the engineering strain, along a path that keeps the cell's periodicity and the symmetry that the load leaves. It is an upper bound for a crystal with no defects, and real ones usually fail far below it.", "method": "r²SCAN, PBEsol and RPBE each relaxed the crystal and followed its own path, in VASP 6.6.1 (a patched build), in a cell of 6 atoms with 432 k-points and Gaussian smearing of 0.07 eV. All values are from plane waves to 600 eV and the PAW datasets Mg and F_GW_new. Stresses were corrected for the basis's Pulay stress. An optimiser of ours relaxed whatever the load's symmetry leaves free, until what was left should change the stress by about 1% or 0.02 GPa, though a point, even the peak, can be some 6% high where the crystal is about to give way. The highest point was then nudged, within that symmetry, and relaxed again more tightly. A fall of under 2% or 0.03 GPa isn't counted as a peak. The peak is the highest calculated point, so its strain can be off by half a step, and its stress can be about 2% low. HSE06 is a single point at r²SCAN's peak, on 54 k-points. Its stress is the slope of its energy along that path, with r²SCAN's change to the finer mesh added, so it only estimates its own peak. The runs had no spin. r²SCAN's path was tested near its highest stress, and further back if it was unstable there. The test took the phonons by finite displacements (Phonopy), at the 4 wavevectors of a supercell of 24 atoms with 32 k-points, and long waves in every direction from the elastic constants under that stress. It misses instabilities at other wavevectors, and any that has healed by that strain. Wavevectors are in the conventional cell's reciprocal vectors. A long wave's stiffness isn't given where a phonon at Γ is imaginary. Gaps are those on the k-mesh. There is no spin–orbit coupling, zero-point motion or temperature.", "known_errors": "On the cases calculated so far, the main method missed its check against published measurements, most of them taken from abstracts or at second hand: the limit in tension should be at least the strength of the best whiskers, nanowires and sheets, and was 2.4 times that at the median of 31 axes. But it was over 10% below in 5, mostly fcc metals along [1 1 0], whose measurements are themselves doubtful. Over all, the order was right in 84% of the pairs whose measurements differ by over 30%. In a sample of cases, a finer k-mesh with less smearing moved most peaks by under 1%, but several metals' by up to 7%. Where a curve pauses, the mesh can also decide whether that pause counts as the first peak, and so change the value severalfold. Single points in a second code, our DFT code, on the same structures gave most peak stresses within 2%, and all over 1 GPa within 6%. Where PBEsol's peak was estimated in the same way as HSE06's, as a test, it missed that functional's own by 1% at the median, but by over 10% in a few cases.", "peak_stress_GPa": {"r2SCAN": 24.4, "PBEsol": 22.3, "RPBE": 17.7, "HSE06": 22.9}, "agreement": "The methods span 6.7 GPa, or 31% of their mean size.", "strain_at_the_peak_percent": {"r2SCAN": 32.5, "PBEsol": 32.5, "RPBE": 30.0}, "how_the_path_ends": {"r2SCAN, PBEsol and RPBE": "The stress passes through a smooth peak."}, "earlier_instability": "In r²SCAN the path becomes unstable at about 18.9% strain and 21.2 GPa, which is 87% of its highest stress, by a soft phonon at q = (0.5, 0.5, 0.5). Beyond that the crystal would leave this path. It may fail there, or turn into a less symmetric form that carries more, which wasn't followed.", "peak_stress_over_modulus_under_this_load_r2SCAN": 0.137, "unstrained_crystal": {"space_group": "P4_2/mnm (136)", "conventional_cell_to_which_the_indices_refer": {"r2SCAN": {"a_ang": 4.61, "c_ang": 3.035}, "PBEsol": {"a_ang": 4.632, "c_ang": 3.056}, "RPBE": {"a_ang": 4.77, "c_ang": 3.125}}, "modulus_under_this_load_from_the_elastic_constants_r2SCAN_GPa": 178, "the_same_from_a_parabola_through_the_path's_first_three_points_r2SCAN_GPa": 177, "structure_r2SCAN": {"cell_ang": [[4.61, 0.0, 0.0], [0.0, 4.61, 0.0], [0.0, 0.0, 3.035]], "atoms_ang": ["Mg 0.000 0.000 0.000", "Mg 2.305 2.305 1.518", "F 1.397 1.397 0.000", "F 3.214 3.214 0.000", "F 0.908 3.702 1.518", "F 3.702 0.908 1.518"]}}, "path_r2SCAN": {"columns": ["strain_percent", "stress_GPa", "energy_meV_per_atom", "volume_change_percent", "strain_along_x_percent", "strain_along_y_percent", "the_Mg–F_bond_that_stretches_most_ang", "gap_eV"], "rows": ["0.0 | 0.02 | 0.0 | 0.0 | 0.0 | 0.0 | 1.988 | 8.1", "1.0 | 1.74 | 0.6 | 0.4 | -0.3 | -0.3 | 1.996 | 8.05", "2.5 | 4.19 | 3.6 | 1.1 | -0.7 | -0.7 | 2.008 | 7.98", "5.0 | 7.95 | 13.6 | 2.2 | -1.3 | -1.3 | 2.03 | 7.85", "7.5 | 11.3 | 29.3 | 3.3 | -2.0 | -2.0 | 2.053 | 7.72", "10.0 | 14.2 | 49.8 | 4.5 | -2.5 | -2.5 | 2.077 | 7.6", "12.5 | 16.6 | 73.9 | 5.7 | -3.1 | -3.1 | 2.103 | 7.48", "15.0 | 18.7 | 101.6 | 7.0 | -3.5 | -3.5 | 2.13 | 7.36", "17.5 | 20.4 | 132.0 | 8.3 | -4.0 | -4.0 | 2.158 | 7.25", "20.0 | 21.8 | 164.5 | 9.6 | -4.4 | -4.4 | 2.187 | 7.14", "22.5 | 22.8 | 198.5 | 11.1 | -4.8 | -4.8 | 2.217 | 7.0", "25.0 | 23.6 | 233.7 | 12.5 | -5.1 | -5.1 | 2.248 | 6.87", "27.5 | 24.0 | 269.6 | 14.0 | -5.4 | -5.4 | 2.279 | 6.74", "30.0 | 24.3 | 305.8 | 15.5 | -5.7 | -5.7 | 2.31 | 6.62", "32.5 | 24.4 | 342.0 | 17.3 | -5.9 | -5.9 | 2.342 | 6.49", "35.0 | 24.3 | 378.1 | 18.9 | -6.1 | -6.1 | 2.375 | 6.38", "37.5 | 24.1 | 413.8 | 20.7 | -6.3 | -6.3 | 2.408 | 6.26", "40.0 | 23.7 | 448.9 | 22.3 | -6.5 | -6.5 | 2.441 | 6.16"]}, "tests_of_stability_r2SCAN": {"columns": ["strain_percent", "lowest_phonon", "stiffness_of_the_softest_long_wave_GPa"], "rows": ["15.0 | 2.78 THz at q = (0.5, 0.5, 0.5) | 16.3", "17.5 | 1.99 THz at q = (0.5, 0.5, 0.5) | 13.4", "20.0 | 1.74i THz at q = (0.5, 0.5, 0.5) | 10.4", "22.5 | 3.28i THz at q = (0.5, 0.5, 0.5) | –", "25.0 | 4.70i THz at Γ | –"]}, "path_PBEsol_strain_percent_and_stress_GPa": "0.0 -0.01; 1.0 1.61; 2.5 3.86; 5.0 7.31; 7.5 10.3; 10.0 12.9; 12.5 15.2; 15.0 17.2; 17.5 18.7; 20.0 20.0; 22.5 20.9; 25.0 21.6; 27.5 22.0; 30.0 22.3; 32.5 22.3; 35.0 22.3; 37.5 22.0; 40.0 21.6", "path_RPBE_strain_percent_and_stress_GPa": "0.0 0.01; 1.0 1.43; 2.5 3.44; 5.0 6.42; 7.5 9.01; 10.0 11.2; 12.5 13.0; 15.0 14.5; 17.5 15.6; 20.0 16.5; 22.5 17.1; 25.0 17.5; 27.5 17.7; 30.0 17.7; 32.5 17.6; 35.0 17.4; 37.5 17.1", "at_the_highest_stress_r2SCAN": {"space_group": "P4_2/mnm (136)", "stresses_xx_yy_zz_yz_xz_xy_GPa_tension_positive": [0.0, 0.0, 24.4, 0.0, 0.0, 0.0], "bonds_in_the_cell_with_their_lengths_unstrained_and_here_ang": ["8 Mg–F: 1.99 to 2.34", "4 Mg–F: 1.98 to 1.87"], "structure": {"cell_ang": [[4.337, 0.0, 0.0], [0.0, 4.337, 0.0], [0.0, 0.0, 4.022]], "atoms_ang": ["Mg 0.000 0.000 0.000", "Mg 2.168 2.168 2.011", "F 1.319 1.319 0.000", "F 3.018 3.018 0.000", "F 0.849 3.487 2.011", "F 3.487 0.849 2.011"]}}, "gaps_there_on_HSE06's_mesh_eV": {"HSE06": 7.81, "r2SCAN": 6.5}, "run_times": ["r²SCAN relaxation of the crystal, in VASP (6 atoms): 260 s on 16 vCPUs (AMD EPYC).", "r²SCAN relaxations along the path, in VASP (6 atoms): 513 s on 16 vCPUs (Intel Xeon).", "HSE06 single point at the peak, in VASP (6 atoms): 88 s on 32 vCPUs (AMD EPYC).", "r²SCAN single point at the peak, in VASP (6 atoms): 19 s on 16 vCPUs (Intel Xeon).", "r²SCAN phonons and stiffness of the unstrained crystal, in VASP (24 atoms): 352 s on 32 vCPUs (Intel Xeon).", "r²SCAN phonons and stiffness of the strained crystal, in VASP, 5 runs (24 atoms): 250 to 368 s each on 32 vCPUs (AMD EPYC, Intel Xeon).", "PBEsol relaxation of the crystal, in VASP (6 atoms): 31 s on 16 vCPUs (AMD EPYC).", "PBEsol relaxations along the path, in VASP (6 atoms): 183 s on 16 vCPUs (AMD EPYC).", "RPBE relaxation of the crystal, in VASP (6 atoms): 34 s on 16 vCPUs (AMD EPYC).", "RPBE relaxations along the path, in VASP (6 atoms): 207 s on 16 vCPUs (AMD EPYC)."]}